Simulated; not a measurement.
{"property": "how strain changes a point defect's energies", "host": "monoclinic ZrO2", "formula": "ZrO2", "defect": "Ge on a site of Zr paired with an interstitial F", "symbol": "Ge_Zr–F_i", "method": "Plane-wave PAW DFT, in a supercell of 144 sites with one k-point away from Γ, Gaussian smearing of 0.01 eV and no symmetry, at 0 K and without vibrations, dispersion or spin–orbit coupling. Each charge starts from its own lowest site, structure and spin, which a search of many sites, rebonded shapes and random moves had found in r²SCAN and HSE06, without strain and with an older build. HSE06 relaxed the atoms to 0.005 eV/Å without strain, and to 0.01 at each strain of the series. DD-r²SCAN and r²SCAN each moved the atoms again, without strain. Each method has its own lattice and elastic constants, and its cutoff's middle is 510 eV in HSE06, 570 eV in DD-r²SCAN and 570 eV in r²SCAN. DD-r²SCAN is a dielectric-dependent global hybrid on r²SCAN, whose 20.6% of exact exchange is the inverse of r²SCAN's optical permittivity. Each relaxed cell was searched for lower electronic states. A strained one starts from the unstrained structure and magnetic order, so another form may come lower under strain. Dipoles come from the stress less the perfect supercell's, averaged over the defect's own symmetry. Charged formation energies have Kumagai and Oba's correction, with r²SCAN's static permittivity and its slope in the strain. Their dipoles take the band edge's own slope, in place of the program's estimated offset.", "known_error": "Against measurements, and as a share of their mean size, HSE06 missed the volumes of 12 dopants in Si, Ge, GaAs and diamond by 20% on average, the pressure shifts of 16 levels in Si, Ge, GaAs and InP by 19%, and the traceless dipoles of 6 defects in Si and diamond by 26%, with every clear sign right. Most of those levels' shifts are largely the band's own. No other host was checked, and so no oxide or nitride.", "definitions": "Strain and stress are positive in tension. The conventional cell's a lies along x and its b in the plane of x and y, and tensors are listed as xx, yy, zz, yz, xz and xy. The elastic dipole is minus the formation energy's slope in the strain, with the atoms' chemical potentials fixed. The relaxation volume is that energy's slope in the pressure, where 1 Å³ is 6.24 meV/GPa. It's the crystal's change of volume at a fixed number of sites. An atom's listed neighbours are only its nearest, and may leave out bonds that are over about a tenth longer. A charged defect's values depend on where its electrons go, and have the Fermi level tied to the valence band's top unless they name the conduction band. Where a strain splits either edge, dipoles and slopes take its mean, while the series takes the highest valence state and the lowest conduction one. Under biaxial strain the crystal is a film on the named plane with a free face, and under uniaxial stress a bar along the named direction with free sides, both by linear elasticity. The values hold only for the printed form and its copies under the host's symmetry. Any form on an unlike site or along an unlike bond wasn't strained, though it can lie close in energy and have slopes of the other sign.", "notes": ["By the search it can also take the charge 0 and +2, at which it wasn't strained.", "At a uniaxial strain of +1% in HSE06, the charge -3 may have changed its form, as an atom moved 0.35 Å."], "host_crystal": {"space_group": "P2_1/c", "a_b_c_Å": {"HSE06": [5.15, 5.197, 5.323], "DD-r²SCAN": [5.135, 5.199, 5.305], "r²SCAN": [5.153, 5.225, 5.33]}, "β_in_HSE06_degrees": 99.6, "volume_per_atom_Å3": {"HSE06": 11.71, "DD-r²SCAN": 11.65, "r²SCAN": 11.8}, "bulk_modulus_GPa": {"HSE06": 203, "DD-r²SCAN": 185, "r²SCAN": 176}, "elastic_constants_in_HSE06_GPa": {"C11": 344, "C12": 177, "C13": 107, "C15": 45, "C22": 393, "C23": 170, "C25": -6, "C33": 293, "C35": 1, "C44": 87, "C46": -10, "C55": 92, "C66": 130}, "band_gap_eV": {"HSE06": 5.3, "DD-r²SCAN": 6.02, "r²SCAN": 4.15}, "gap_under_pressure_meV_per_GPa": {"HSE06": -3.6, "DD-r²SCAN": 1.9, "r²SCAN": 0.8}, "dipole_to_add_per_unit_charge_for_the_conduction_band_in_HSE06_eV": [0.1, 3.7, -3.5, 0.0, -2.1, 0.0]}, "states": [{"charge": -1, "net_spin_μB": 0, "structure_in_HSE06": {"point_group_within_0.1_Å": "1", "in_words": "One Ge has 4 O at 1.79 to 1.83 Å, and lies 0.28 Å from a site of Zr, which in the perfect crystal has 7 neighbours at a mean 2.15 Å. One F lies between the sites, with 1 Zr at 2.16 Å, 1 Zr at 2.31 Å, 4 O at 2.40 to 2.46 Å and 1 Zr at 2.46 Å. One O lies between the sites, with 2 Zr at 2.02 to 2.08 Å, 1 Zr at 2.33 Å and 1 F at 2.40 Å. A site of O, which in the perfect crystal has 3 neighbours at a mean 2.08 Å, is empty, with 1 Zr at 1.80 Å, 1 Zr at 1.97 Å and 1 Ge at 2.35 Å from its middle. The host's other largest moves are O by 0.52 Å, O by 0.49 Å, O by 0.35 Å and Zr by 0.33 Å.", "nearest_atoms_Å": ["Ge 0.56 0.59 1.81", "O 0.26 0.42 -1.51", "F -0.75 -1.03 0.12", "O -0.51 -0.68 2.49", "Zr -1.54 0.94 -0.77", "O -0.81 1.53 1.12", "O 1.29 1.89 2.86", "O 1.78 -0.28 0.77", "Zr 0.94 -1.52 -1.14", "Zr 1.38 0.57 -3.55", "O -3.04 -0.50 0.58", "O -0.59 -2.83 -1.54", "O 0.47 -1.23 -3.25", "Zr -2.18 -1.92 1.91"]}, "Bader_charges_and_volumes_in_HSE06": "Ge +2.53 e and 7.0 Å³; F -0.81 e and 10.3 Å³; O -1.31 e and 11.7 Å³; the perfect host's O -1.36 e and 12.7 Å³; the perfect host's Zr +2.73 e and 9.8 Å³", "elastic_dipole_eV": {"HSE06": [-7.0, -1.7, 1.6, -0.9, 7.0, 1.5], "DD-r²SCAN": [-6.8, -4.6, 3.7, -0.6, 7.5, 1.1], "r²SCAN": [-6.0, -3.7, 3.8, -0.5, 6.8, 1.5]}, "relaxation_volume_Å3": {"HSE06": -2.9, "DD-r²SCAN": -2.6, "r²SCAN": -2.2}, "relaxation_volume_with_the_Fermi_level_at_the_conduction_band_Å3": {"HSE06": -2.3, "DD-r²SCAN": -2.9, "r²SCAN": -2.3}, "slopes_of_the_formation_energy": {"meV_per_%_of_biaxial_strain": {"(0 0 1)": {"HSE06": 132, "DD-r²SCAN": 178, "r²SCAN": 161}}, "meV_per_%_of_strain_under_uniaxial_stress": {"[1 0 0]": {"HSE06": 102, "DD-r²SCAN": 90, "r²SCAN": 84}}}}, {"charge": -3, "net_spin_μB": 0, "structure_in_HSE06": {"point_group_within_0.1_Å": "1", "in_words": "One F lies between the sites, with 1 Zr at 2.19 Å, 5 O at 2.31 to 2.57 Å, 1 Zr at 2.34 Å and 1 Zr at 2.54 Å. One Ge has 3 O at 1.94 to 2.02 Å, and lies 0.38 Å from a site of Zr, which in the perfect crystal has 7 neighbours at a mean 2.15 Å. One O has 3 Zr at 2.04 to 2.16 Å and 1 F at 2.31 Å, and lies 0.59 Å from a site of O, which in the perfect crystal has 3 neighbours at a mean 2.08 Å. The host's other largest moves are O by 0.51 Å and O by 0.35 Å.", "nearest_atoms_Å": ["Ge 0.45 2.31 -0.18", "O -0.61 -1.84 0.98", "F 0.14 -0.52 -0.75", "O -1.29 1.46 -0.33", "O -0.39 3.86 0.62", "O -0.01 3.00 -2.01", "Zr 0.76 -2.90 -0.11", "Zr -1.94 -0.38 0.31", "Zr 1.20 -0.75 -2.65", "Zr 0.42 -0.80 2.56", "O 2.22 0.58 -1.45", "O 0.14 -2.47 -2.14", "O -0.48 0.41 -3.06"]}, "Bader_charges_and_volumes_in_HSE06": "F -0.82 e and 10.6 Å³; Ge +1.44 e and 13.2 Å³; O -1.32 e and 11.7 Å³", "elastic_dipole_eV": {"HSE06": [23.0, 12.2, 12.8, -0.9, 3.8, 0.7], "DD-r²SCAN": [26.3, 12.0, 19.6, -1.4, 3.9, 0.4], "r²SCAN": [24.6, 10.4, 18.3, -0.8, 3.2, 0.7]}, "relaxation_volume_Å3": {"HSE06": 12.7, "DD-r²SCAN": 18.5, "r²SCAN": 18.2}, "relaxation_volume_with_the_Fermi_level_at_the_conduction_band_Å3": {"HSE06": 14.4, "DD-r²SCAN": 17.6, "r²SCAN": 17.8}, "slopes_of_the_formation_energy": {"meV_per_%_of_biaxial_strain": {"(0 0 1)": {"HSE06": -215, "DD-r²SCAN": -170, "r²SCAN": -153}}, "meV_per_%_of_strain_under_uniaxial_stress": {"[1 0 0]": {"HSE06": -145, "DD-r²SCAN": -183, "r²SCAN": -174}}}}], "levels": [{"transition": "(-1/-3)", "above_the_valence_band_eV": {"HSE06": 3.93, "DD-r²SCAN": 4.46, "r²SCAN": 3.18}, "growth_of_its_distance_from_the_valence_band_meV_per_GPa": {"HSE06": 49, "DD-r²SCAN": 66, "r²SCAN": 64}, "growth_of_its_distance_from_the_conduction_band_meV_per_GPa": {"HSE06": -52, "DD-r²SCAN": -64, "r²SCAN": -63}}], "agreement_of_the_methods": "Each of the defect's volumes and slopes has 3 methods. Of the 10 that aren't close to zero, they agree on every sign, and their range is a median 22% of the largest size. They agree on the order of the charges' volumes.", "series_in_HSE06": {"hydrostatic_pressure": {"volume_change_%": [-1.5, 0.0, 1.5], "pressure_GPa": [2.91, 0.0, -3.05], "band_gap_eV": [5.294, 5.296, 5.311], "charge_-1": {"change_in_formation_energy_meV": [-48, 0, 52], "mean_distance_from_Ge_to_its_4_nearest_O_Å": [1.812, 1.81, 1.808], "mean_distance_from_F_to_its_2_nearest_Zr_Å": [2.226, 2.234, 2.241]}, "charge_-3": {"change_in_formation_energy_meV": [277, 0, -213], "mean_distance_from_F_to_its_2_nearest_Zr_Å": [2.247, 2.264, 2.342], "mean_distance_from_Ge_to_its_3_nearest_O_Å": [1.966, 1.963, 1.964]}, "(-1/-3)_above_the_valence_band_eV": [4.095, 3.8]}, "biaxial_strain_on_(0 0 1)": {"strain_%": [-2.0, -1.0, 0.0, 1.0, 2.0], "stress_GPa": [-8.19, -4.09, 0.0, 3.97, 7.74], "volume_change_per_unit_strain": 1.05, "band_gap_eV": [5.553, 5.396, 5.296, 5.226, 5.17], "rise_of_the_valence_top_beyond_its_mean_slope_meV": [-42, -12, 0, -10, -36], "charge_-1": {"change_in_formation_energy_meV": [-255, -134, 0, 124, 222], "mean_distance_from_Ge_to_its_4_nearest_O_Å": [1.795, 1.803, 1.81, 1.817, 1.823], "mean_distance_from_F_to_its_2_nearest_Zr_Å": [2.233, 2.233, 2.234, 2.231, 2.228]}, "charge_-3": {"change_in_formation_energy_meV": [474, 224, 0, -207, -405], "mean_distance_from_F_to_its_2_nearest_Zr_Å": [2.301, 2.284, 2.264, 2.229, 2.236], "mean_distance_from_Ge_to_its_3_nearest_O_Å": [1.95, 1.958, 1.963, 1.964, 1.966]}}, "uniaxial_stress_along_[1 0 0]": {"strain_%": [-1.0, 0.0, 1.0], "stress_GPa": [-2.3, 0.0, 2.43], "volume_change_per_unit_strain": 0.47, "band_gap_eV": [5.296, 5.296, 5.285], "charge_-1": {"change_in_formation_energy_meV": [-99, 0, 105], "mean_distance_from_Ge_to_its_4_nearest_O_Å": [1.811, 1.81, 1.809], "mean_distance_from_F_to_its_2_nearest_Zr_Å": [2.237, 2.234, 2.232]}, "charge_-3": {"change_in_formation_energy_meV": [141, 0, -155], "mean_distance_from_F_to_its_2_nearest_Zr_Å": [2.199, 2.264, 2.444], "mean_distance_from_Ge_to_its_3_nearest_O_Å": [1.963, 1.963, 1.964]}}}, "run_times": ["HSE06 relaxation and search for lower states of the perfect supercell, in the DFT code (144 atoms): 37 s on one H200.", "HSE06 relaxation and search for lower states, in the DFT code, 2 runs (145 atoms): 34 to 37 s each on one H100.", "HSE06 relaxations and searches for lower states under strain of the perfect supercell, in the DFT code, 2 runs (144 atoms): 54 to 107 s each on one H100.", "HSE06 relaxations and searches for lower states under strain of the perfect supercell, in the DFT code (144 atoms): 51 s on one H200.", "HSE06 relaxations and searches for lower states under strain, in the DFT code, 2 runs (145 atoms): 220 to 221 s each on one H100.", "DD-r²SCAN relaxation and search for lower states of the perfect supercell, in the DFT code (144 atoms): 49 s on one H200.", "DD-r²SCAN relaxation and search for lower states, in the DFT code, 2 runs (145 atoms): 45 to 74 s each on one H100.", "r²SCAN relaxation and search for lower states of the perfect supercell, in the DFT code (144 atoms): 147 s on 8 vCPUs (AMD EPYC).", "r²SCAN relaxation and search for lower states, in the DFT code, 2 runs (145 atoms): 290 to 767 s each on 8 vCPUs (AMD EPYC 9755, Intel Xeon)."]}